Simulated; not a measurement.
{"series": "Ordered monolayers: R = octyl; bare Ti(0001); 3.85 molecules per nm²", "what_changes": "the head", "about": "These values are gathered from the members' own records, and the series may have further members that aren't given here. A pair of members is compared in the methods that have both. The methods disagree on it if two put it in opposite orders, each by more than any stated margin, and it's otherwise too close to tell if one is within that margin. Signs are counted likewise. A percentage is null where the mean size is within the margin. Agreement between methods doesn't show that they're right.", "quantities": [{"quantity": "the energy of the equation, per molecule, in eV", "methods_and_checks": ["Plane-wave PAW DFT in VASP 6.6.1, at 0 K with no vibrations. rev-vdW-DF2 relaxed the structures, and r²SCAN+rVV10, optB88-vdW and BEEF-vdW are single points on those. These calculations missed our marks against measured monolayers, as their changes of work function are off by 69 to 87%, mostly too negative, and their energies are unchecked. A second, harder search of 55 random layers found a packing over 0.1 eV lower for 3 of them, by up to 0.3 eV (16%). It moved their changes of work function, which depend strongly on the packing, by about 0.14 eV (12%) on average, and by up to 1.6 eV."], "members": [{"member": "R–COOH → RCOO* + ½ H₂", "note": "A carboxylate has bent over, and binds through its carbon too, with two single C–O bonds. Its dipole is unlike the upright form's. A run with spin in rev-vdW-DF2, on the relaxations' k-points, kept 3.9 μB a cell, which the values leave out.", "rev-vdW-DF2": -5.51, "r²SCAN+rVV10": -5.98, "optB88-vdW": -5.87, "BEEF-vdW": -4.88}, {"member": "R–NH₂ → RNH₂*", "note": "A run with spin in rev-vdW-DF2, on the relaxations' k-points, kept 4.1 μB a cell, which the values leave out.", "rev-vdW-DF2": -1.73, "r²SCAN+rVV10": -1.88, "optB88-vdW": -2.01, "BEEF-vdW": -1.36}, {"member": "R–PO(OH)₂ → RPO₃H* + ½ H₂", "note": "Another packing fell 2.20 eV a molecule lower in rev-vdW-DF2, as its O–P bond parted, so this layer may not last. A run with spin in rev-vdW-DF2, on the relaxations' k-points, kept 3.5 μB a cell, which the values leave out.", "rev-vdW-DF2": -4.38, "r²SCAN+rVV10": -4.71, "optB88-vdW": -4.79, "BEEF-vdW": -3.84}, {"member": "R–SH → RS* + ½ H₂", "note": "A run with spin in rev-vdW-DF2, on the relaxations' k-points, kept 4.0 μB a cell, which the values leave out.", "rev-vdW-DF2": -3.45, "r²SCAN+rVV10": -3.7, "optB88-vdW": -3.68, "BEEF-vdW": -3.06}], "agreement": {"margin": 0.1, "all methods": {"on_each_member's_sign": {"agree": 4, "disagree": 0}, "on_each_pair's_order": {"agree": 6, "disagree": 0}}, "r²SCAN+rVV10 against rev-vdW-DF2": {"on_each_member's_sign": {"agree": 4, "disagree": 0}, "on_each_pair's_order": {"agree": 6, "disagree": 0}, "mean_difference": -0.3, "mean_absolute_difference_as_percent_of_the_mean_size": 8.0, "mean_absolute_difference_in_changes_between_members_as_percent_of_their_mean_size": 8.5}, "optB88-vdW against rev-vdW-DF2": {"on_each_member's_sign": {"agree": 4, "disagree": 0}, "on_each_pair's_order": {"agree": 6, "disagree": 0}, "mean_difference": -0.32, "mean_absolute_difference_as_percent_of_the_mean_size": 8.5, "mean_absolute_difference_in_changes_between_members_as_percent_of_their_mean_size": 5.1}, "BEEF-vdW against rev-vdW-DF2": {"on_each_member's_sign": {"agree": 4, "disagree": 0}, "on_each_pair's_order": {"agree": 6, "disagree": 0}, "mean_difference": 0.482, "mean_absolute_difference_as_percent_of_the_mean_size": 12.8, "mean_absolute_difference_in_changes_between_members_as_percent_of_their_mean_size": 7.6}}}, {"quantity": "the change of work function, in eV", "methods_and_checks": ["Plane-wave PAW DFT in VASP 6.6.1, at 0 K with no vibrations. rev-vdW-DF2 relaxed the structures, and r²SCAN+rVV10, optB88-vdW and BEEF-vdW are single points on those. These calculations missed our marks against measured monolayers, as their changes of work function are off by 69 to 87%, mostly too negative, and their energies are unchecked. A second, harder search of 55 random layers found a packing over 0.1 eV lower for 3 of them, by up to 0.3 eV (16%). It moved their changes of work function, which depend strongly on the packing, by about 0.14 eV (12%) on average, and by up to 1.6 eV."], "members": [{"member": "R–COOH → RCOO* + ½ H₂", "note": "A carboxylate has bent over, and binds through its carbon too, with two single C–O bonds. Its dipole is unlike the upright form's. A run with spin in rev-vdW-DF2, on the relaxations' k-points, kept 3.9 μB a cell, which the values leave out.", "rev-vdW-DF2": -1.52, "r²SCAN+rVV10": -1.78, "optB88-vdW": -1.46, "BEEF-vdW": -1.39}, {"member": "R–NH₂ → RNH₂*", "note": "A run with spin in rev-vdW-DF2, on the relaxations' k-points, kept 4.1 μB a cell, which the values leave out.", "rev-vdW-DF2": -2.42, "r²SCAN+rVV10": -2.63, "optB88-vdW": -2.43, "BEEF-vdW": -2.38}, {"member": "R–PO(OH)₂ → RPO₃H* + ½ H₂", "note": "Another packing fell 2.20 eV a molecule lower in rev-vdW-DF2, as its O–P bond parted, so this layer may not last. A run with spin in rev-vdW-DF2, on the relaxations' k-points, kept 3.5 μB a cell, which the values leave out.", "rev-vdW-DF2": -2.07, "r²SCAN+rVV10": -2.33, "optB88-vdW": -2.05, "BEEF-vdW": -1.99}, {"member": "R–SH → RS* + ½ H₂", "note": "A run with spin in rev-vdW-DF2, on the relaxations' k-points, kept 4.0 μB a cell, which the values leave out.", "rev-vdW-DF2": -1.76, "r²SCAN+rVV10": -1.97, "optB88-vdW": -1.73, "BEEF-vdW": -1.65}], "agreement": {"margin": 0.3, "all methods": {"on_each_member's_sign": {"agree": 4, "disagree": 0}, "on_each_pair's_order": {"agree": 4, "disagree": 0, "too_close_to_tell": 2}}, "r²SCAN+rVV10 against rev-vdW-DF2": {"on_each_member's_sign": {"agree": 4, "disagree": 0}, "on_each_pair's_order": {"agree": 4, "disagree": 0, "too_close_to_tell": 2}, "mean_difference": -0.235, "mean_absolute_difference_as_percent_of_the_mean_size": 12.1, "mean_absolute_difference_in_changes_between_members_as_percent_of_their_mean_size": 6.6}, "optB88-vdW against rev-vdW-DF2": {"on_each_member's_sign": {"agree": 4, "disagree": 0}, "on_each_pair's_order": {"agree": 5, "disagree": 0, "too_close_to_tell": 1}, "mean_difference": 0.025, "mean_absolute_difference_as_percent_of_the_mean_size": 1.5, "mean_absolute_difference_in_changes_between_members_as_percent_of_their_mean_size": 7.3}, "BEEF-vdW against rev-vdW-DF2": {"on_each_member's_sign": {"agree": 4, "disagree": 0}, "on_each_pair's_order": {"agree": 5, "disagree": 0, "too_close_to_tell": 1}, "mean_difference": 0.09, "mean_absolute_difference_as_percent_of_the_mean_size": 4.6, "mean_absolute_difference_in_changes_between_members_as_percent_of_their_mean_size": 10.0}}}]}